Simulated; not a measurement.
{"formula": "Ca2ScF7", "space_group": "P2_1/c", "property": "effective masses", "method": {"name": "r²SCAN without spin–orbit coupling or phonons, as the bare bands' conductivity masses, averaged over each edge's carriers at 300 K", "program": "The DFT code and BoltzTraP2 26.3.1"}, "notes": ["A carrier's mass is the harmonic mean over directions.", "The distance to the next band is the least at one k-point, among the states within 0.1 eV of the edge.", "A density-of-states mass gives the effective density of states at 300 K, and can lie under the conductivity mass where a band isn't parabolic.", "Values are capped at 50 mₑ. A heavier mass is only rough, and the interpolation's noise can make it far too light.", "Coordinates of k are in the reciprocal axes of the conventional cell.", "The remaining notes are on the crystal's structure and ground state.", "The gap of a halide in r²SCAN is typically 25 to 35% too narrow, by our tests."], "caution": "Some of these results are doubtful; see the notes after them.", "structure": {"cell": {"a": 5.235, "b": 11.656, "c": 7.903, "beta": 90.52}, "sites": [["Ca", "4e", 0.2306, 0.0623, 0.324], ["Ca", "4e", 0.2319, 0.721, 0.4458], ["Sc", "4e", 0.2785, 0.1267, 0.7852], ["F", "4e", 0.0043, 0.2425, 0.307], ["F", "4e", 0.0076, 0.1042, 0.5838], ["F", "4e", 0.1891, 0.5413, 0.2953], ["F", "4e", 0.2088, 0.1429, 0.0365], ["F", "4e", 0.363, 0.5741, 0.6276], ["F", "4e", 0.4958, 0.2241, 0.2927], ["F", "4e", 0.4942, 0.1039, 0.5695]], "relaxed_in": "r²SCAN", "starting_structure": "a guess, made by putting other elements into another crystal's structure, and relaxing or resizing it with learned potentials"}, "values": {"electron_mass_mₑ": "over 50", "electron_masses_by_direction_mₑ": {"at 9° from a": 44, "at 9° from the normal to the ab plane": "over 50", "along b": "over 50"}, "electron_density_of_states_mass_mₑ": 23, "effective_density_of_conduction_states_at_300_K_per_cm3": 2.7e+21, "conduction_bottom_at": "zone-boundary point k = (0.5, 0, 0)", "distance_to_the_next_conduction_band_eV": 0.0, "hole_mass_mₑ": 45, "hole_masses_by_direction_mₑ": {"at 6° from the normal to the bc plane": 24, "at 6° from c": "over 50", "along b": "over 50"}, "hole_density_of_states_mass_mₑ": 25, "effective_density_of_valence_states_at_300_K_per_cm3": 3.1e+21, "valence_top_at": "zone-boundary point k = (0, 0.5, 0.5)", "distance_to_the_next_valence_band_eV": 0.0}, "ground_state": {"method": "r²SCAN", "program": "dft", "energy_above_hull_meV_per_atom": 7, "magnetic_order": "none"}, "notes_on_the_results": {"notes": ["Electrons, whose edge lies at the zone-boundary point k = (0.5, 0, 0): 43.7 mₑ at 9° from a, 52 at 9° from the normal to the ab plane and 76 along b, with a harmonic mean of 54. Their density-of-states mass, with all bands and valleys, is 22.9 mₑ. At the edge's own wavevector, the next band lies 0.03 eV higher. Among the states within 0.1 eV of the edge, that vertical distance falls to zero.", "Holes, whose edge lies at the zone-boundary point k = (0, 0.5, 0.5): 24.0 mₑ at 6° from the normal to the bc plane, 81 at 6° from c and 82 along b, with a harmonic mean of 45.3. Their density-of-states mass, with all bands and valleys, is 24.7 mₑ. Two bands meet at the edge, to within 5 meV.", "A check of the slopes at some points suggests that the interpolation makes the electrons about 12% too heavy.", "A check of the slopes at some points suggests that the interpolation makes the holes about 12% too heavy."], "on_the_method": {"known_error": "We have no test on bands as narrow as its electrons' and holes', whose masses depend strongly on the functional, and whose real carriers often hop as small polarons."}}, "run_times": {"this_property": ["r²SCAN single point with band energies, 4 runs (40 atoms, 24 k-points): from 22 s (bands at 42 k-points) to 85 s (bands at 320 k-points) on 16 vCPUs (AMD EPYC), summing to 3.7 min.", "BoltzTraP2, band interpolation and Boltzmann transport (40 atoms, 24 bands, 92 irreducible k-points): 7 s on 4 vCPUs (AMD EPYC).", "Together these used 59 vCPU-minutes."]}}